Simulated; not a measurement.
{"film": "amorphous In–Ga–Zn oxide (In:Ga:Zn = 10:1:1)", "defect": "an oxygen vacancy", "series": "Oxygen vacancies in amorphous In–Ga–Zn oxide (In:Ga:Zn = 10:1:1), from site to site", "method": "Plane-wave PAW DFT in our DFT code, at the one k-point (¼, ¼, ¼) and at the film's own fixed lattice. r²SCAN found the structures, with the middle of a smooth cutoff at 330 eV in the searches and then at 540 eV. HSE06, DD-PBE0 and HISS are single points at those structures, at 510 eV. DD-PBE0 has 1/ε∞ = 0.25 of exact exchange, by the film's calculated ε∞, and HISS is a double range-separated hybrid. An even number of electrons was relaxed without spin, and then tested for a lower magnetic state in r²SCAN, but in the hybrids only at saddles with a narrow gap. \"HSE06, relaxed\" is no single point, but has each structure converged again in HSE06. At each charge DFT relaxed starting structures about the site, and for a full shell that stayed there a learned potential proposed more. The lowest form at the site was taken, which needn't be the lowest in the cell. Where hops were searched, it then settled, step by step, into any lower minimum that it reaches with its electrons kept, either over less than 0.2 eV or, if that minimum is no hop away, by a way no higher than its lowest hop. Values are for the settled form unless they say otherwise. A vacancy lies at that O site of the perfect film which is left over when all O are matched to those by the least movement, so it can move while trapped electrons stay on some of the same metals. An ionised one often settles at another site, and its main level then includes that move. Annealing, which wasn't done, would let an ionised one find lower sites and the glass close up further about it, and so raise its levels. A hop moves an O or H by over 1.5 Å to another site, or changes what an H is bonded to. It keeps any trapped electrons at every minimum and saddle on its way, and in r²SCAN has a barrier back of at least 0.15 eV. Its barrier is r²SCAN's highest saddle over the start, with no zero-point energy or correction for images. Where it has several, those within 0.1 eV of that one were tested too, and some lower ones, as where its prefactor is large. Its rate adds the waiting time over any of them that lengthens the wait by a quarter or more in some method. An untested one may still be the slowest. A rate is along that one way, and counts no time in any minimum but the start. A hop's end may fall further. A single hop may be undone, so these aren't the activation energies of diffusion. Climbing-image nudged elastic bands (NEBs) ran towards the likeliest neighbouring minima. A saddle was sought at each hump, and any that converged was relaxed down both sides, until saddles, or NEBs with no hump, joined the two ends, or a few rounds had run. The lowest hops found are given, with each sort of end in turn. Rates are from harmonic transition-state theory with quantum modes and no thermal expansion, times Skodje and Truhlar's tunnelling factor for a parabolic barrier. A prefactor is one saddle's rate divided by exp(−barrier/kT), so it includes the zero-point energy, which the barrier leaves out. Every method's rate has r²SCAN's prefactor, in which any other mode within 15 cm⁻¹ of zero counts as 15. The modes are the whole cell's, at the lower cutoff. Structures and charges are r²SCAN's. In, Ga and Zn count as bonded to O within 2.65, 2.35 and 2.5 Å, and to H within 2.45, 2.2 and 2.25. A bond to O is broken or made if it passes that by 0.15 Å on both sides. Coordinates are in Å from the O, the vacant site, the H or the middle of two H.", "film's_making": "The film is modelled by 7 cubic, periodic and stoichiometric cells of 177 atoms, with no surface and no hydrogen of their own. A learned potential cooled each from a melt, at 30 K/ps from 1,900 to 700 K, at no pressure. Most compositions were cooled more slowly, but those like this one then tend to crystallise. 1 more of this film's cells was dropped for beginning to crystallise. r²SCAN relaxed the cells to zero pressure, though a cube keeps a shear stress of about 1 GPa, and aged them: it put a vacancy (neutral, and +2) or a proton at each O, or a hydride beside each metal atom, relaxed, undid that and relaxed again, and kept any form that was over 0.04 eV lower with no O–O or metal–metal bond. A wider search can still find lower ones. A sputtered or ALD film isn't made so, and its structure may differ.", "known_errors": "At 34 sites r²SCAN's search was repeated with twice the effort and another seed. Of their 50 lowest barriers, 37 stayed within 0.05 eV. The rest moved by a median of 24%, and three several-fold, mostly as the defect began in another form. At the full cutoff and with opposite finite differences, 12 hops' r²SCAN prefactors moved by 0.08 of a decade (root mean square; 20%), but the harmonic approximation itself wasn't tested. Converged again in cells eight times as large, in r²SCAN at the lower cutoff, 61 barriers moved by 0.10 eV (root mean square; 12% of their mean), and most where the defect rearranges the film widely. Nine more had saddles whose filled level lay over r²SCAN's conduction edge or within 0.3 eV of it, and at least four of those ionised. Even with their electrons kept at the defect, the nine fell by 25% on average (17% in HSE06 at those structures), and two by over 75%. At the same structures, 31 r²SCAN barriers differed in VASP by 0.05 eV (root mean square; 6%). Against the RPA at the same structures, 36 barriers of defects with H were on average 12% lower in r²SCAN, and 7 to 8% in HSE06 and DD-PBE0, while HISS's scattered by 12%. For 24 of bare vacancies, the root mean square difference was 5% in HSE06 and DD-PBE0, 10% in r²SCAN and 14% in HISS. ", "lab_check": "We found no measured barrier or rate that is known to be this defect's, so these values are unchecked. Models of films' anneals and transistors' drift that were built on like calculations have missed their tests against measurements.", "cell": {"atoms": "In60 Ga6 Zn6 O105", "side_Å": 13.34, "film's_density_g/cm³": 6.57}, "site": "cell 1, site 141 (In4), an O that was chosen at random, apart from its cell's others", "charges": [{"charge": "+2", "start": {"vacant_O_site_in_the_perfect_film": {"its_metals_(and_how_many_O_each_has)": "In at 2.15 Å (5 O), In at 2.15 Å (5 O), In at 2.21 Å (6 O), In at 2.21 Å (6 O)", "Bader_charge_e": -1.3, "electron's_potential_energy_over_the_mean_at_O_eV": -0.6}}, "search": "14 relaxations at neighbouring places, 16 NEBs and 19 saddles", "hops": [{"hop": "the vacancy moves", "saddles_on_the_way": 1, "film's_change": {"furthest_move": "O by 2.42 Å", "move_over_0.5_Å": "4 O and 1 In", "bonds_broken": "4 In–O", "bonds_made": "2 In–O"}, "saddle": {"its_unstable_mode_moves_most": "O", "moving_O's_metals": "In at 1.99 Å (5 O), In at 1.99 Å (5 O), In at 2.45 Å (7 O)", "atoms_within_3.5_Å_of_the_moving_O_xyz": "O 0.00 0.00 0.00; In 0.28 1.49 -1.29; In -0.63 -1.05 1.57; In 1.71 -1.51 -0.90; O -0.13 -2.48 -0.10; O 2.08 0.33 -1.79; O 1.08 2.83 0.10; In -1.55 -2.21 -1.72; O 0.13 -1.79 -2.73; O -2.13 0.27 2.50; O -1.58 2.19 -2.08; O 0.31 2.18 2.68", "imaginary_wavenumber_cm⁻¹": 145}, "end": {"metals_about_the_emptied_site": "In4"}, "end_over_the_start_eV": {"r²SCAN": -1.94, "HSE06": -2.04, "DD-PBE0": -2.04, "HISS": -2.19, "HSE06, relaxed": -2.03}, "barrier_eV": {"r²SCAN": 0.34, "HSE06": 0.25, "DD-PBE0": 0.26, "HISS": 0.17, "HSE06, relaxed": 0.25}, "barrier's_range_across_methods": {"eV": 0.17, "percent_of_their_mean": 68}, "zero-point_change_eV": 0.01, "rates": {"100 °C": {"prefactor_THz": 2.7, "log10_of_the_rate_per_second": {"r²SCAN": 7.8, "HSE06": 9.0, "DD-PBE0": 9.0, "HISS": 10.2, "HSE06, relaxed": 9.0}, "range_in_decades": 2.3}, "250 °C": {"prefactor_THz": 3.1, "log10_of_the_rate_per_second": {"r²SCAN": 9.2, "HSE06": 10.0, "DD-PBE0": 10.0, "HISS": 10.9, "HSE06, relaxed": 10.1}, "range_in_decades": 1.7}, "400 °C": {"prefactor_THz": 3.2, "log10_of_the_rate_per_second": {"r²SCAN": 10.0, "HSE06": 10.6, "DD-PBE0": 10.6, "HISS": 11.2, "HSE06, relaxed": 10.6}, "range_in_decades": 1.3}}}, {"hop": "the vacancy moves", "saddles_on_the_way": 2, "film's_change": {"furthest_move": "O by 3.10 Å", "move_over_0.5_Å": "4 O and 1 In", "bonds_broken": "5 In–O", "bonds_made": "4 In–O"}, "saddle": {"its_unstable_mode_moves_most": "O", "moving_O's_metals": "In at 2.03 Å (4 O), In at 2.22 Å (5 O), In at 2.37 Å (6 O)", "atoms_within_3.5_Å_of_the_moving_O_xyz": "O 0.00 0.00 0.00; In 0.97 -1.78 -0.09; In -1.99 -0.92 0.37; In -0.86 1.61 -1.51; O -2.02 1.35 0.34; In -0.84 1.34 2.15; O 0.85 2.52 -0.67; O -0.80 -2.75 0.37; In 2.50 1.59 0.24; O -1.95 -0.57 2.42; O 2.44 -1.98 1.29; O 1.63 -2.32 -1.87", "imaginary_wavenumber_cm⁻¹": 97}, "end": {"metals_about_the_emptied_site": "In4"}, "end_over_the_start_eV": {"r²SCAN": -0.68, "HSE06": -0.75, "DD-PBE0": -0.75, "HISS": -0.83, "HSE06, relaxed": -0.75}, "barrier_eV": {"r²SCAN": 0.48, "HSE06": 0.44, "DD-PBE0": 0.44, "HISS": 0.48, "HSE06, relaxed": 0.45}, "barrier's_range_across_methods": {"eV": 0.03, "percent_of_their_mean": 7}, "zero-point_change_eV": -0.01, "rates": {"100 °C": {"prefactor_THz": 2.7, "log10_of_the_rate_per_second": {"r²SCAN": 6.0, "HSE06": 6.4, "DD-PBE0": 6.4, "HISS": 6.0, "HSE06, relaxed": 6.3}, "range_in_decades": 0.5}, "250 °C": {"prefactor_THz": 2.7, "log10_of_the_rate_per_second": {"r²SCAN": 7.8, "HSE06": 8.2, "DD-PBE0": 8.2, "HISS": 7.8, "HSE06, relaxed": 8.1}, "range_in_decades": 0.3}, "400 °C": {"prefactor_THz": 2.7, "log10_of_the_rate_per_second": {"r²SCAN": 8.9, "HSE06": 9.1, "DD-PBE0": 9.1, "HISS": 8.9, "HSE06, relaxed": 9.1}, "range_in_decades": 0.3}}}, {"hop": "the vacancy moves", "saddles_on_the_way": 3, "film's_change": {"furthest_move": "O by 2.47 Å", "move_over_0.5_Å": "5 O and 1 In", "bonds_broken": "5 In–O", "bonds_made": "6 In–O"}, "saddle": {"its_unstable_mode_moves_most": "O", "moving_O's_metals": "In at 1.98 Å (5 O), In at 2.03 Å (6 O)", "atoms_within_3.5_Å_of_the_moving_O_xyz": "O 0.00 0.00 0.00; In -1.56 1.08 -0.57; In 1.57 -1.26 0.27; In -1.55 -1.66 1.64; O -2.64 -0.91 -0.30; O 0.01 -2.76 0.74; O -0.49 2.94 -0.68; O 3.00 -0.04 -0.73; O 1.92 -0.82 2.32; In 1.90 1.19 -2.26; O 2.08 2.10 1.48; O 1.74 -2.35 -1.60", "imaginary_wavenumber_cm⁻¹": 198}, "end": {"metals_about_the_emptied_site": "In4"}, "end_over_the_start_eV": {"r²SCAN": -1.06, "HSE06": -1.13, "DD-PBE0": -1.14, "HISS": -1.24, "HSE06, relaxed": -1.12}, "barrier_eV": {"r²SCAN": 0.51, "HSE06": 0.42, "DD-PBE0": 0.42, "HISS": 0.36, "HSE06, relaxed": 0.44}, "barrier's_range_across_methods": {"eV": 0.15, "percent_of_their_mean": 35}, "zero-point_change_eV": 0.0, "rates": {"100 °C": {"prefactor_THz": 6.2, "log10_of_the_rate_per_second": {"r²SCAN": 5.9, "HSE06": 7.1, "DD-PBE0": 7.1, "HISS": 7.9, "HSE06, relaxed": 6.9}, "range_in_decades": 2.0}, "250 °C": {"prefactor_THz": 6.5, "log10_of_the_rate_per_second": {"r²SCAN": 7.9, "HSE06": 8.7, "DD-PBE0": 8.7, "HISS": 9.3, "HSE06, relaxed": 8.6}, "range_in_decades": 1.4}, "400 °C": {"prefactor_THz": 6.6, "log10_of_the_rate_per_second": {"r²SCAN": 9.0, "HSE06": 9.6, "DD-PBE0": 9.6, "HISS": 10.1, "HSE06, relaxed": 9.5}, "range_in_decades": 1.1}}}]}, {"charge": "0", "start": {"vacant_O_site_in_the_perfect_film": {"its_metals_(and_how_many_O_each_has)": "In at 2.15 Å (5 O), In at 2.15 Å (5 O), In at 2.21 Å (6 O), In at 2.21 Å (6 O)", "Bader_charge_e": -1.3, "electron's_potential_energy_over_the_mean_at_O_eV": -0.6}, "trapped_electrons": {"of_the_highest_filled_level": "In with 4 O has 17% (and gains 0.59 e), In with 4 O has 13% (and gains 0.44 e)", "closest_of_those_metals": "In–In at 3.01 Å, against 3.42 in the perfect film"}}, "search": "15 relaxations at neighbouring places, 14 NEBs and 15 saddles", "ionising": "It can give electrons to the conduction band. In r²SCAN the lowest such way found has its top 0.79 eV over the start. That is only an upper bound, and has no rate, since the band lies well over its true edge at this k-point. That way is lower than any hop that was found at this charge, so in r²SCAN it would probably ionise first.", "hops": [{"hop": "the vacancy moves", "saddles_on_the_way": 1, "film's_change": {"furthest_move": "O by 3.28 Å", "move_over_0.5_Å": "1 O and 2 In", "bonds_broken": "2 In–O and 1 Zn–O", "bonds_made": "4 In–O"}, "saddle": {"its_unstable_mode_moves_most": "O", "moving_O's_metals": "In at 2.06 Å (4 O), In at 2.13 Å (5 O), In at 2.40 Å (6 O), In at 2.61 Å (6 O)", "atoms_within_3.5_Å_of_the_moving_O_xyz": "O 0.00 0.00 0.00; In 1.23 0.08 -1.65; In -1.92 0.20 -0.91; In 1.87 0.24 1.49; O -2.11 0.54 1.20; In -0.80 2.30 0.94; O 0.72 -1.39 2.22; O 2.57 -0.99 -0.21; O -0.76 0.38 -2.71; In -0.65 -2.58 1.18; O 0.40 1.53 2.50; O -1.78 2.37 -0.97; In -0.87 -0.21 3.18", "imaginary_wavenumber_cm⁻¹": 153}, "end": {"trapped_electrons": {"of_the_highest_filled_level": "In with 4 O has 22% (and gains 0.66 e), In with 5 O has 9% (and gains 0.29 e)", "closest_of_those_metals": "In–In at 3.14 Å, against 3.69 in the perfect film"}, "metals_about_the_emptied_site": "In3Zn"}, "end_over_the_start_eV": {"r²SCAN": -0.52, "HSE06": -0.45, "DD-PBE0": -0.44, "HISS": -0.43, "HSE06, relaxed": -0.46}, "barrier_eV": {"r²SCAN": 1.52, "HSE06": 1.56, "DD-PBE0": 1.57, "HISS": 1.65, "HSE06, relaxed": 1.54}, "barrier's_range_across_methods": {"eV": 0.13, "percent_of_their_mean": 8}, "zero-point_change_eV": -0.02, "rates": {"100 °C": {"prefactor_THz": 13.0, "log10_of_the_rate_per_second": {"HSE06": -8.0, "DD-PBE0": -8.0, "HISS": -9.1, "HSE06, relaxed": -7.7}, "range_in_decades": 1.4}, "250 °C": {"prefactor_THz": 13.0, "log10_of_the_rate_per_second": {"HSE06": -1.9, "DD-PBE0": -2.0, "HISS": -2.7, "HSE06, relaxed": -1.8}, "range_in_decades": 1.0}, "400 °C": {"prefactor_THz": 13.0, "log10_of_the_rate_per_second": {"HSE06": 1.4, "DD-PBE0": 1.4, "HISS": 0.8, "HSE06, relaxed": 1.6}, "range_in_decades": 0.8}}, "notes": ["At the saddle, in r²SCAN, the highest filled level lies over the conduction edge or within 0.3 eV of it, so in a larger cell the band may take its electrons.", "At the end, in r²SCAN, the highest filled level lies over the conduction edge or within 0.3 eV of it, so in a larger cell the band may take its electrons."]}], "notes": ["Its first way out only rearranged the O about it, while its electrons stayed on the same two metals. The search went on past such minima, and counted them as its own site."]}], "note_on_the_runs": "A run of rough relaxations has up to four, with the time of all and the steps of the longest.", "run_times": ["rough r²SCAN relaxations of a search, in our DFT code, 8 runs (176 atoms): 247 to 564 s each on 8 vCPUs (AMD EPYC).", "rough r²SCAN bands, with their saddles and descents, in our DFT code, 29 runs (176 atoms): 344 to 1,321 s each on 8 vCPUs (AMD EPYC, Intel Xeon).", "r²SCAN saddle search and single point, in our DFT code, 5 runs (176 atoms): 390 to 473 s each on 8 vCPUs (AMD EPYC).", "single points in HSE06, DD-PBE0, HISS, with the search for lower states, in our DFT code, 7 runs (176 atoms): 40 to 101 s each on one H200.", "HSE06 saddle search and single point, in our DFT code, 4 runs (176 atoms): 29 to 47 s each on one H200.", "r²SCAN relaxation and single point, in our DFT code, 4 runs (176 atoms): 281 to 327 s each on 8 vCPUs (AMD EPYC, Intel Xeon).", "HSE06 relaxation and single point, in our DFT code, 3 runs (176 atoms): 23 to 34 s each on one H200.", "the whole cell's rough r²SCAN force constants, by finite differences, in our DFT code, 6 runs (176 atoms): 193 to 241 s each on one H200.", "rough r²SCAN bands, with their saddles and descents, in our DFT code (176 atoms): 15 s on one H100.", "single points in HSE06, DD-PBE0, HISS, with the search for lower states, in our DFT code (176 atoms): 52 s on one H100.", "HSE06 relaxation and single point, in our DFT code (176 atoms): 31 s on one H100."]}